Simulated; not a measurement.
{"formula": "CuScTe2", "space_group": "R3m", "property": "Pockels effect", "method": {"name": "r²SCAN perturbation theory for χ⁽²⁾, the Raman tensors and the Born charges, and r²SCAN+rVV10 finite displacements for the vibrations at Γ, in a clamped cell at 0 K and at low optical frequency", "program": "The DFT code, with our own scripts for combining those by Veithen, Gonze and Ghosez's formula", "known_error": "The error of these figures isn't known, since our tests against measurement counted no such run."}, "notes": ["Copper's filled 3d levels lie too high in r²SCAN, which often makes the gap far too narrow, so the electrons' response may be several times too large.", "The remaining notes are on the crystal's structure and ground state.", "r²SCAN+rVV10 puts Cu's and Ag's filled d levels too high, so such a compound's gap is typically 0.6 to 1.1 eV too narrow, and can close.", "With spin–orbit coupling a gap in r²SCAN+rVV10 is usually too narrow, so it needn't be nearer the real one than the gap without."], "caution": "Some of these results are doubtful; see the notes after them.", "values": {"largest_r_pm_per_V": null, "largest_n3r_pm_per_V": null, "largest_n3r_over_the_permittivity_along_the_field_pm_per_V": null}, "structure": {"cell": {"a": 4.172, "c": 20.705}, "sites": [["Cu", "3a", 0, 0, 0], ["Sc", "3a", 0, 0, 0.135], ["Te", "3a", 0, 0, 0.3793], ["Te", "3a", 0, 0, 0.8772]], "relaxed_in": "r²SCAN+rVV10", "starting_structure": "a guess, made by putting other elements into another crystal's structure, and relaxing or resizing it with learned potentials"}, "ground_state": {"method": "r²SCAN+rVV10", "program": "dft", "energy_above_hull_meV_per_atom": 8, "magnetic_order": "none"}, "notes_on_the_results": {"notes": ["This run failed a check, so its figures are only in these notes, as calculated, and aren't given as values. In r²SCAN+rVV10 the gap is only 0.17 eV, under our limit of 0.3 eV, below which a response of third order may be far off.", "The electrons' response keeps r²SCAN's own gap, which is about 0.2 eV on its k-mesh, though a mesh can miss the band edges. The cell is clamped, as above its acoustic resonances, so the part that a piezoelectric strain adds is left out.", "r in pm/V, with its electrons' and its ions' parts in brackets, and x along a and z along c: r₃₃ = −2.09 (−1.26, −0.83), r₅₁ = +1.51 (+1.50, +0.02), r₁₃ = +0.78 (+1.32, −0.54), r₂₂ = −0.65 (−0.84, +0.19), and symmetry gives the rest.", "The largest coefficient for any polarisation of the light and direction of the field is 2.09 pm/V, for light polarised along c and a field along c. The clamped permittivity along that field is 13.9.", "Of that coefficient, taken as positive, the electrons give +1.26 pm/V and the ions +0.83. The ions' largest parts come from the vibrations at 125 cm⁻¹ (+0.85 pm/V, with its kinetic energy 81% on Te and 18% on Cu), 185 cm⁻¹ (−0.65 pm/V, with 61% on Cu and 39% on Te) and 264 cm⁻¹ (+0.63 pm/V, with 86% on Sc).", "The electrons' refractive index n at low frequency is 3.654 for light polarised across c and 3.433 along it. A field E changes the refractive index n by −n³rE/2.", "The product n³r reaches 86.5 pm/V, for light polarised at θ = 46° from z and φ = 30° from x, and a field at θ = 71° from z and φ = −150° from x. There n is 3.541 and r is 1.95 pm/V, of which the electrons give +1.81 pm/V and the ions +0.14. The ions' largest parts come from the vibrations at 172 cm⁻¹ (−0.80 pm/V, with its kinetic energy 71% on Sc and 23% on Te) and 68 cm⁻¹ (+0.75 pm/V, with 66% on Te and 26% on Cu).", "The ratio of n³r to the clamped permittivity along the field reaches 6.10 pm/V, for about the same light and field as r.", "Spin–orbit coupling, which this response leaves out, closes the crystal's calculated gap, and if it closes the real one these values don't hold.", "The remaining notes are on the crystal's structure and ground state.", "Spin–orbit coupling takes the ground state's density of states at the Fermi level from 0.00 to 0.05 per eV per atom."]}, "run_times": {"this_property": ["r²SCAN DFPT Raman tensors and χ⁽²⁾ with their ground state (4 atoms, 6×6×6 k-mesh, 17×17×17 k-mesh for the density and further k-points of its own for the field's response): 5.8 min on 16 vCPUs (AMD EPYC).", "r²SCAN+rVV10 finite-difference Γ-point phonons with their ground state (4 atoms, 256 k-points): 21 s on 16 vCPUs (AMD EPYC).", "r²SCAN DFPT permittivity and Born charges with their ground state (4 atoms, 256 k-points, 1,372-point k-mesh for the density and further k-points of its own for the field's response): 1.7 min on 4 vCPUs (AMD EPYC).", "Together these used 1.7 vCPU-hours."]}}